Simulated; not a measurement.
{"series": "Nb in silicides, between the sites", "what_changes": "the host", "about": "These values are gathered from the members' own records, and the series may have further members that aren't given here. A pair of members is compared in the methods that have both. The methods disagree on it if two put it in opposite orders, each by more than any stated margin, and it's otherwise too close to tell if one is within that margin. Signs are counted likewise. A percentage is null where the mean size is within the margin. Agreement between methods doesn't show that they're right.", "quantities": [{"quantity": "the solution energy from the guest's element, in eV", "methods_and_checks": [{"for": ["C49 TiSi₂", "TiSi", "TiSi₂", "Ti₅Si₃", "CoSi₂", "NiSi", "NiSi₂", "Ni₂Si", "Ni₃Si", "ZrSi₂", "MoSi₂", "Mo₃Si", "CsCl-type RuSi", "RhSi", "Pd₂Si", "TaSi₂", "WSi₂", "IrSi"], "about": "Calculated in the DFT code at 0 K, at r²SCAN's structures, which began from a learned potential's search. The other methods are single points. These solution energies haven't been checked against measurements."}, {"for": ["VSi₂", "CoSi"], "about": "The other methods are single points. These solution energies haven't been checked against measurements."}], "members": [{"member": "C49 TiSi₂", "note": "In its lowest form the guest has taken a host atom's site, and pushed that atom out.", "r²SCAN": 4.39, "PBEsol": 4.53, "RPBE": 4.03, "optB86b-vdW": 4.2}, {"member": "TiSi", "note": "In its lowest form the guest has taken a host atom's site, and pushed that atom out.", "r²SCAN": 5.31, "PBEsol": 5.13, "RPBE": 4.97, "optB86b-vdW": 5.09}, {"member": "TiSi₂", "note": "In its lowest form the guest has taken a host atom's site, and pushed that atom out.", "r²SCAN": 2.4, "PBEsol": 2.7, "RPBE": 2.45, "optB86b-vdW": 2.46}, {"member": "Ti₅Si₃", "note": "In its lowest form the guest has taken a host atom's site, and pushed that atom out.", "r²SCAN": 2.98, "PBEsol": 2.71, "RPBE": 2.79, "optB86b-vdW": 2.68}, {"member": "VSi₂"}, {"member": "CoSi"}, {"member": "CoSi₂", "r²SCAN": 0.21, "PBEsol": 0.17, "RPBE": 0.12, "optB86b-vdW": 0.26}, {"member": "NiSi", "note": "In its lowest form the guest has taken a host atom's site, and pushed that atom out.", "r²SCAN": 2.48, "PBEsol": 2.55, "RPBE": 2.18, "optB86b-vdW": 2.34}, {"member": "NiSi₂", "r²SCAN": 0.25, "PBEsol": -0.08, "RPBE": -0.08, "optB86b-vdW": -0.02}, {"member": "Ni₂Si", "note": "In its lowest form the guest has taken a host atom's site, and pushed that atom out. Its own record lists a doubt.", "r²SCAN": 3.71, "PBEsol": 3.88, "RPBE": 3.18, "optB86b-vdW": 3.46}, {"member": "Ni₃Si", "note": "In its lowest form the guest has taken a host atom's site, and pushed that atom out. A structure with a host atom further away lies about 0.1 eV lower, and isn't counted. Its own record lists a doubt.", "r²SCAN": 4.28, "PBEsol": 4.24, "RPBE": 3.56, "optB86b-vdW": 3.79}, {"member": "ZrSi₂", "r²SCAN": 2.44, "PBEsol": 2.74, "RPBE": 2.41, "optB86b-vdW": 2.59}, {"member": "MoSi₂", "note": "In its lowest form the guest has taken a host atom's site, and pushed that atom out. Its own record lists a doubt.", "r²SCAN": 7.17, "PBEsol": 7.15, "RPBE": 6.7, "optB86b-vdW": 6.72}, {"member": "Mo₃Si", "note": "In its lowest form the guest has taken a host atom's site, and pushed that atom out.", "r²SCAN": 7.39, "PBEsol": 7.33, "RPBE": 6.83, "optB86b-vdW": 6.99}, {"member": "CsCl-type RuSi", "note": "In its lowest form the guest has taken a host atom's site, and pushed that atom out.", "r²SCAN": 7.08, "PBEsol": 7.1, "RPBE": 6.39, "optB86b-vdW": 6.48}, {"member": "RhSi", "note": "In its lowest form the guest has taken a host atom's site, and pushed that atom out.", "r²SCAN": 3.75, "PBEsol": 3.85, "RPBE": 3.44, "optB86b-vdW": 3.52}, {"member": "Pd₂Si", "note": "Its own record lists a doubt.", "r²SCAN": 1.35, "PBEsol": 1.51, "RPBE": 1.25, "optB86b-vdW": 1.39}, {"member": "TaSi₂", "r²SCAN": 5.35, "PBEsol": 5.39, "RPBE": 5.14, "optB86b-vdW": 5.19}, {"member": "WSi₂", "note": "In its lowest form the guest has taken a host atom's site, and pushed that atom out. Its own record lists a doubt.", "r²SCAN": 7.81, "PBEsol": 7.72, "RPBE": 7.24, "optB86b-vdW": 7.27}, {"member": "IrSi", "note": "In its lowest form the guest has taken a host atom's site, and pushed that atom out.", "r²SCAN": 2.14, "PBEsol": 2.42, "RPBE": 1.95, "optB86b-vdW": 2.02}]}, {"quantity": "the migration barrier as an interstitial, along the easiest direction, in eV", "methods_and_checks": [{"for": ["C49 TiSi₂", "TiSi", "TiSi₂", "Ti₅Si₃", "CoSi₂", "NiSi", "NiSi₂", "Ni₂Si", "Ni₃Si", "ZrSi₂", "MoSi₂", "Mo₃Si", "CsCl-type RuSi", "RhSi", "Pd₂Si", "TaSi₂", "WSi₂", "IrSi"], "about": "Calculated in the DFT code at 0 K, at r²SCAN's structures, which began from a learned potential's search. The other methods are single points. Interstitials' barriers in compounds haven't been checked against measurements."}, {"for": ["VSi₂", "CoSi"], "about": "The other methods are single points. Interstitials' barriers in compounds haven't been checked against measurements."}], "members": [{"member": "C49 TiSi₂", "note": "In its lowest form the guest has taken a host atom's site, and pushed that atom out.", "r²SCAN": 1.86, "PBEsol": 1.88, "RPBE": 1.89, "optB86b-vdW": 2.01}, {"member": "TiSi", "note": "In its lowest form the guest has taken a host atom's site, and pushed that atom out. Its own record lists a doubt.", "r²SCAN": 1.59, "PBEsol": 1.53, "RPBE": 1.48, "optB86b-vdW": 1.47}, {"member": "TiSi₂", "note": "In its lowest form the guest has taken a host atom's site, and pushed that atom out.", "r²SCAN": 1.78, "PBEsol": 1.73, "RPBE": 1.62, "optB86b-vdW": 1.68}, {"member": "Ti₅Si₃", "note": "In its lowest form the guest has taken a host atom's site, and pushed that atom out.", "r²SCAN": 0.87, "PBEsol": 0.82, "RPBE": 0.89, "optB86b-vdW": 0.78}, {"member": "VSi₂"}, {"member": "CoSi"}, {"member": "CoSi₂", "r²SCAN": 2.69, "PBEsol": 2.59, "RPBE": 2.52, "optB86b-vdW": 2.58}, {"member": "NiSi", "note": "In its lowest form the guest has taken a host atom's site, and pushed that atom out. Its own record lists a doubt.", "r²SCAN": 2.5, "PBEsol": 2.42, "RPBE": 2.34, "optB86b-vdW": 2.46}, {"member": "NiSi₂", "note": "Its own record lists a doubt.", "r²SCAN": 5.43, "PBEsol": 5.3, "RPBE": 4.85, "optB86b-vdW": 5.0}, {"member": "Ni₂Si", "note": "In its lowest form the guest has taken a host atom's site, and pushed that atom out. Its own record lists a doubt.", "r²SCAN": 1.68, "PBEsol": 1.61, "RPBE": 1.57, "optB86b-vdW": 1.54}, {"member": "Ni₃Si", "note": "In its lowest form the guest has taken a host atom's site, and pushed that atom out. A structure with a host atom further away lies about 0.1 eV lower, and isn't counted. Its own record lists a doubt.", "r²SCAN": 2.01, "PBEsol": 1.99, "RPBE": 1.73, "optB86b-vdW": 1.81}, {"member": "ZrSi₂", "r²SCAN": 1.93, "PBEsol": 1.71, "RPBE": 1.84, "optB86b-vdW": 1.88}, {"member": "MoSi₂", "note": "In its lowest form the guest has taken a host atom's site, and pushed that atom out. Its own record lists a doubt.", "r²SCAN": 1.6, "PBEsol": 1.63, "RPBE": 1.59, "optB86b-vdW": 1.59}, {"member": "Mo₃Si", "note": "In its lowest form the guest has taken a host atom's site, and pushed that atom out.", "PBEsol": 1.56, "RPBE": 1.56, "optB86b-vdW": 1.55}, {"member": "CsCl-type RuSi", "note": "In its lowest form the guest has taken a host atom's site, and pushed that atom out. Its own record lists a doubt.", "r²SCAN": 2.44, "PBEsol": 2.3, "RPBE": 2.19, "optB86b-vdW": 2.27}, {"member": "RhSi", "note": "In its lowest form the guest has taken a host atom's site, and pushed that atom out.", "r²SCAN": 1.17, "PBEsol": 1.33, "RPBE": 1.15, "optB86b-vdW": 1.22}, {"member": "Pd₂Si", "note": "Its own record lists a doubt.", "r²SCAN": 2.28, "PBEsol": 2.52, "RPBE": 2.03, "optB86b-vdW": 2.33}, {"member": "TaSi₂", "r²SCAN": 1.09, "PBEsol": 0.96, "RPBE": 0.91, "optB86b-vdW": 0.94}, {"member": "WSi₂", "note": "In its lowest form the guest has taken a host atom's site, and pushed that atom out. Its own record lists a doubt.", "r²SCAN": 1.96, "PBEsol": 1.82, "RPBE": 1.89, "optB86b-vdW": 1.87}, {"member": "IrSi", "note": "In its lowest form the guest has taken a host atom's site, and pushed that atom out.", "r²SCAN": 1.68, "PBEsol": 1.64, "RPBE": 1.58, "optB86b-vdW": 1.62}]}]}